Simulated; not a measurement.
{"material": "Ru2Al3", "structure_type": "Os2Al3 type", "space_group": "I4/mmm (139)", "method": "Plane-wave PAW DFT, on a perfect, fully ordered crystal. r²SCAN, PBEsol and RPBE each relaxed it at 0 K within its space group, and searched its primitive cell for a lower electronic or magnetic state. Each keeps its own lattice. The main method is r²SCAN, whose lattice and moments any further method takes, with no such search. Spin–orbit coupling is left out unless it's named. The values are thermal means at 295 K over the interpolated bands' Fermi surface, of both spins. ρλ is the resistivity times the mean free path if every state has the same path, and at equal specularity and reflection a lower one usually means that walls and grain boundaries cost less. Its mean is that of the mean conductivity. The ballistic conductance is per area of the named plane. Sheets are counted in the double-zone scheme where the space group sticks bands together. A separate HSE06 run did search for a lower state, and the doubts give its result. These values have no lab check of their own.", "conventional_cell_by_method": {"r²SCAN": {"a_A": 3.0771, "c_A": 14.286}, "PBEsol": {"a_A": 3.0726, "c_A": 14.2563}, "RPBE": {"a_A": 3.1187, "c_A": 14.4558}}, "primitive_cell_in_r²SCAN": {"vectors_A": [[-1.5385, 1.5385, 7.143], [1.5385, -1.5385, 7.143], [1.5385, 1.5385, -7.143]], "fractional_sites": [["Al", 0.0, 0.0, 0.0], ["Al", 0.8061, 0.8061, 0.0], ["Al", 0.1939, 0.1939, 0.0], ["Ru", 0.6058, 0.6058, 0.0], ["Ru", 0.3942, 0.3942, 0.0]]}, "by_method": {"r²SCAN": {"rho_lambda_1e-16_ohm_m2": {"along a": 13.8, "along c": 31.7, "mean": 17.0}, "ballistic_conductance_1e15_S_m2": {"(001)": 0.285, "(100)": 0.487, "(110)": 0.514, "(101)": 0.48, "(111)": 0.511, "mean over all planes": 0.442}, "area_of_both_spins_per_A2": 18.0, "mean_speed_1e5_m_s": 6.71, "states_per_eV_and_atom": 0.233}, "PBEsol": {"rho_lambda_1e-16_ohm_m2": {"along a": 13.6, "along c": 30.7, "mean": 16.7}, "ballistic_conductance_1e15_S_m2": {"(001)": 0.29, "(100)": 0.494, "(110)": 0.521, "(101)": 0.487, "(111)": 0.517, "mean over all planes": 0.449}, "area_of_both_spins_per_A2": 18.3, "mean_speed_1e5_m_s": 6.36, "states_per_eV_and_atom": 0.253}, "RPBE": {"rho_lambda_1e-16_ohm_m2": {"along a": 14.1, "along c": 32.3, "mean": 17.3}, "ballistic_conductance_1e15_S_m2": {"(001)": 0.278, "(100)": 0.477, "(110)": 0.502, "(101)": 0.47, "(111)": 0.499, "mean over all planes": 0.433}, "area_of_both_spins_per_A2": 17.6, "mean_speed_1e5_m_s": 6.1, "states_per_eV_and_atom": 0.263}, "r²SCAN with spin–orbit coupling": {"rho_lambda_1e-16_ohm_m2": {"along a": 13.9, "along c": 33.6, "mean": 17.2}, "ballistic_conductance_1e15_S_m2": {"(001)": 0.271, "(100)": 0.485, "(110)": 0.507, "(101)": 0.478, "(111)": 0.503, "mean over all planes": 0.435}, "area_of_both_spins_per_A2": 17.7, "mean_speed_1e5_m_s": 6.55, "states_per_eV_and_atom": 0.234}, "LAK": {"rho_lambda_1e-16_ohm_m2": {"along a": 13.9, "along c": 31.8, "mean": 17.1}, "ballistic_conductance_1e15_S_m2": {"(001)": 0.285, "(100)": 0.485, "(110)": 0.51, "(101)": 0.478, "(111)": 0.507, "mean over all planes": 0.439}, "area_of_both_spins_per_A2": 17.9, "mean_speed_1e5_m_s": 6.74, "states_per_eV_and_atom": 0.229}, "TASK": {"rho_lambda_1e-16_ohm_m2": {"along a": 13.7, "along c": 34.8, "mean": 17.1}, "ballistic_conductance_1e15_S_m2": {"(001)": 0.268, "(100)": 0.488, "(110)": 0.514, "(101)": 0.48, "(111)": 0.511, "mean over all planes": 0.438}, "area_of_both_spins_per_A2": 17.9, "mean_speed_1e5_m_s": 7.29, "states_per_eV_and_atom": 0.212}, "HSE06": {"rho_lambda_1e-16_ohm_m2": {"along a": 14.0, "along c": 31.8, "mean": 17.2}, "ballistic_conductance_1e15_S_m2": {"(001)": 0.289, "(100)": 0.483, "(110)": 0.504, "(101)": 0.476, "(111)": 0.501, "mean over all planes": 0.436}, "area_of_both_spins_per_A2": 17.8, "mean_speed_1e5_m_s": 7.85, "states_per_eV_and_atom": 0.194}}, "mean_rho_lambda": {"range_across_methods_as_percent_of_their_mean": 3.7, "over_copper's_in_the_same_functional": {"r²SCAN": 2.58, "PBEsol": 2.56, "RPBE": 2.5, "r²SCAN with spin–orbit coupling": 2.62, "LAK": 2.59, "TASK": 2.6, "HSE06": 2.61}}, "sheets_in_r²SCAN_at_0_K_with_at_least_1_percent_of_the_area": [{"copies": 1, "form": "open", "percent_of_the_area": 51.0, "mean_speed_1e5_m_s": 6.03}, {"copies": 1, "form": "open", "percent_of_the_area": 33.0, "mean_speed_1e5_m_s": 6.86}, {"copies": 1, "form": "open", "percent_of_the_area": 16.0, "mean_speed_1e5_m_s": 8.51}], "percent_of_the_projected_states_within_0.1_eV_of_the_Fermi_level_in_r²SCAN": {"Al s": 4, "Al p": 36, "Al d": 1, "Ru s": 2, "Ru p": 4, "Ru d": 52}, "notes_on_the_results": {"doubts": ["In HSE06 the program warned of a possible lower state, with a gap or unpaired spins, though true metals can get that warning too. A search of the primitive cell found none."]}, "run_times": ["r²SCAN relaxation of the crystal, with a search for lower electronic states, in the DFT code (5 atoms): 449 s on 16 vCPUs (AMD EPYC).", "PBEsol relaxation of the crystal, with a search for lower electronic states, in the DFT code (5 atoms): 201 s on 32 vCPUs (AMD EPYC).", "RPBE relaxation of the crystal, with a search for lower electronic states, in the DFT code (5 atoms): 162 s on 32 vCPUs (AMD EPYC).", "r²SCAN Fermi surface, in the DFT code (5 atoms): 32 s on 16 vCPUs (AMD EPYC).", "PBEsol Fermi surface, in the DFT code (5 atoms): 25 s on 16 vCPUs (AMD EPYC).", "RPBE Fermi surface, in the DFT code (5 atoms): 25 s on 16 vCPUs (AMD EPYC).", "r²SCAN with spin–orbit coupling Fermi surface, in the DFT code (5 atoms): 86 s on 16 vCPUs (AMD EPYC).", "LAK Fermi surface, in the DFT code (5 atoms): 28 s on 16 vCPUs (AMD EPYC).", "TASK Fermi surface, in the DFT code (5 atoms): 38 s on 16 vCPUs (AMD EPYC).", "HSE06 Fermi surface, in the DFT code (5 atoms): 69 s on 16 vCPUs (AMD EPYC).", "HSE06 Fermi surface after a search for lower electronic states, in the DFT code (5 atoms): 315 s on 16 vCPUs (AMD EPYC)."]}